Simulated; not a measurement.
{"formula": "K3Pb(HF2)F6", "space_group": "C2/c", "property": "orbital make-up of the electronic states", "method": {"name": "r²SCAN, with Löwdin's projections of the states", "program": "our DFT code", "known_error": "In our tests on 61 crystals, our DFT code and VASP agreed within 0.05 eV on a centre and 1 point on a share nine times in ten, but another choice of orbitals often changes a share by 10 to 60% of itself, and typically moves a centre by 0.1 eV, or by 0.3 for an early metal's d and 0.7 for a metal's p."}, "notes": ["Our DFT code projects the states on free atoms' orbitals, made orthogonal by Löwdin's method, and our own script averages over energy, so counts and shares are approximate.", "A shell's centre is the mean energy of the middle 80% of its filled states, over all its element's atoms, and its marks are the means around their 10% and 90% points. Its count includes its share of the bonds, so a formally empty shell has one too.", "What a shell has below the lowest energy that is counted, as in the 2s bands of N, O and F, is left out, so its count can be short.", "Energies are from the valence-band top, and states are counted down to −12 eV, or −17 for K 3p and Pb 6s. A shell may have gaps between its marks, so its centre is a mean and needn't be a level. Weight in a distant band can pull a mark far out, and the centre too.", "The shares of the highest filled and the lowest empty state are means over any states that are degenerate with them. Those within 0.3 eV can differ, since a flatter band nearby can outweigh that state.", "The rest of the states lies in shells that aren't named, such as most elements' outer s, or in no orbital, as between the atoms. Most metals' empty p shells aren't projected on, so their neighbours' counts and shares take in part of that weight.", "These states are calculated without spin–orbit coupling, which would split Pb 6p.", "The remaining notes are on the crystal's structure and ground state.", "The gap of a halide in r²SCAN is typically 25 to 35% too narrow, by our tests."], "values": {"filled_shells": {"K 3p": {"electrons_per_atom": 6.0, "centre_eV": -8.99, "lower_mark_eV": -9.2, "upper_mark_eV": -8.9}, "Pb 6s": {"electrons_per_atom": 0.8, "centre_eV": -5.73, "lower_mark_eV": -5.8, "upper_mark_eV": -5.7}, "Pb 6p": {"electrons_per_atom": 0.7, "centre_eV": -2.57, "lower_mark_eV": -2.7, "upper_mark_eV": -1.8}, "H 1s": {"electrons_per_atom": 0.3, "centre_eV": -4.47, "lower_mark_eV": -4.5, "upper_mark_eV": -4.4}, "F 2p": {"electrons_per_atom": 5.6, "centre_eV": -1.02, "lower_mark_eV": -3.1, "upper_mark_eV": -0.2}}, "shares_within_0.3_eV_of_the_valence_band_top_percent": {"F 2p": 99, "the rest": 1}, "shares_within_0.3_eV_of_the_conduction_band_bottom_percent": {"Pb 6s": 42, "F 2p": 41, "the rest": 17}, "shares_of_the_highest_filled_state_percent": {"F 2p": 99, "the rest": 1}, "shares_of_the_lowest_empty_state_percent": {"Pb 6s": 38, "F 2p": 37, "the rest": 25}}, "structure": {"cell": {"a": 9.006, "b": 13.909, "c": 6.941, "beta": 93.67}, "sites": [["K", "4e", 0, 0.1492, 0.25], ["K", "8f", 0.222, 0.3992, 0.2129], ["Pb", "4e", 0, 0.6787, 0.25], ["H", "4a", 0, 0, 0], ["F", "4e", 0, 0.5301, 0.25], ["F", "4e", 0, 0.8276, 0.25], ["F", "8f", 0.0384, 0.3178, 0.457], ["F", "8f", 0.1235, 0.0154, 0.4943], ["F", "8f", 0.2261, 0.3167, 0.828]], "relaxed_in": "r²SCAN", "starting_structure": "a guess, made by putting other elements into another crystal's structure, and relaxing or resizing it with learned potentials"}, "ground_state": {"method": "r²SCAN", "program": "our DFT code", "energy_above_hull_meV_per_atom": 0, "magnetic_order": "none"}, "notes_on_the_results": {"notes": ["The highest energy at which K 3p holds most of the states is −8.81 eV, and the next band begins 3.00 eV above that."]}, "run_times": {"this_property": ["Our DFT code, r²SCAN single point with density of states (26 atoms, 4×4×4 k-mesh, 8×8×8 k-mesh for the density of states): 33 s on 16 vCPUs (AMD EPYC)."]}}